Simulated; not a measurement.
{"series": "Interstitials diffusing along the coincidence interface of NiAl(110) with two sheets of graphene", "what_changes": "the moving element", "about": "These values are gathered from the members' own records, and the series may have further members that aren't given here. A pair of members is compared in the methods that have both. The methods disagree on it if two put it in opposite orders, each by more than any stated margin, and it's otherwise too close to tell if one is within that margin. Signs are counted likewise. A percentage is null where the mean size is within the margin. Agreement between methods doesn't show that they're right.", "quantities": [{"quantity": "migration barrier in the easiest direction, in eV", "methods_and_checks": ["r²SCAN+rVV10 forms and saddles in the DFT code, from a learned potential's search, with the other methods as single points on those structures, scaled to their own lattices. They're at 0 K, with one defect in a small periodic cell. Each migration barrier counts from the lowest state in its own cell, so an interface that binds the mover can have a higher one than the crystal and still carry more. A migration barrier leaves out the cost of forming the defect. Antisites weren't sought beside a guest, while one of the host's own defects stands for any small group that was found with that atom less or more. Guests weren't tried inside the liner or cap. This sort missed its lab check, of activation energies along wires' interfaces. Differences between liners or caps were off by 0.39 eV, or 128% of their measured size. Real liners and caps are often amorphous, and ours are crystals."], "members": [{"member": "H as an interstitial", "r²SCAN+rVV10": 0.28, "rev-vdW-DF2": 0.24, "RPBE+D4": 0.26}, {"member": "C as an interstitial", "r²SCAN+rVV10": 1.8, "rev-vdW-DF2": 1.6, "RPBE+D4": 1.53}, {"member": "N as an interstitial", "r²SCAN+rVV10": 1.47, "rev-vdW-DF2": 1.29, "RPBE+D4": 1.3}, {"member": "O as an interstitial", "r²SCAN+rVV10": 0.96, "rev-vdW-DF2": 0.9, "RPBE+D4": 0.9}, {"member": "the Al interstitial", "note": "In the perfect crystal its lowest form is Al on Ni and what that has displaced, which in r²SCAN+rVV10 is 0.23 eV under the lowest listed one with no antisite. For the Al interstitial, at the interface: in RPBE+D4, the point that the search took for its top along [001] lies under its lowest form or another point of that route, so no barrier is given, nor any value that this route might decide. For the Al interstitial, at the interface: in RPBE+D4, the program warns that its dispersion energy at its highest point along [001] may not compare with other structures'.", "r²SCAN+rVV10": 0.72, "rev-vdW-DF2": 0.67}], "agreement": {"margin": 0.05, "all methods": {"on_each_member's_sign": {"agree": 5, "disagree": 0}, "on_each_pair's_order": {"agree": 10, "disagree": 0}}, "rev-vdW-DF2 against r²SCAN+rVV10": {"on_each_member's_sign": {"agree": 5, "disagree": 0}, "on_each_pair's_order": {"agree": 10, "disagree": 0}, "mean_difference": -0.106, "mean_absolute_difference_as_percent_of_the_mean_size": 10.1, "mean_absolute_difference_in_changes_between_members_as_percent_of_their_mean_size": 11.9}, "RPBE+D4 against r²SCAN+rVV10": {"on_each_member's_sign": {"agree": 4, "disagree": 0}, "on_each_pair's_order": {"agree": 6, "disagree": 0}, "mean_difference": -0.13, "mean_absolute_difference_as_percent_of_the_mean_size": 11.5, "mean_absolute_difference_in_changes_between_members_as_percent_of_their_mean_size": 17.0}}}, {"quantity": "segregation energy of the lowest state, in eV (negative where it's bound)", "methods_and_checks": ["r²SCAN+rVV10 forms and saddles in the DFT code, from a learned potential's search, with the other methods as single points on those structures, scaled to their own lattices. They're at 0 K, with one defect in a small periodic cell. Each migration barrier counts from the lowest state in its own cell, so an interface that binds the mover can have a higher one than the crystal and still carry more. A migration barrier leaves out the cost of forming the defect. Antisites weren't sought beside a guest, while one of the host's own defects stands for any small group that was found with that atom less or more. Guests weren't tried inside the liner or cap. This sort missed its lab check, of activation energies along wires' interfaces. Differences between liners or caps were off by 0.39 eV, or 128% of their measured size. Real liners and caps are often amorphous, and ours are crystals."], "members": [{"member": "H as an interstitial", "r²SCAN+rVV10": -1.21, "rev-vdW-DF2": -1.08, "RPBE+D4": -1.04}, {"member": "C as an interstitial", "r²SCAN+rVV10": -2.17, "rev-vdW-DF2": -1.83, "RPBE+D4": -1.9}, {"member": "N as an interstitial", "r²SCAN+rVV10": -1.82, "rev-vdW-DF2": -1.54, "RPBE+D4": -1.62}, {"member": "O as an interstitial", "r²SCAN+rVV10": -2.63, "rev-vdW-DF2": -2.29, "RPBE+D4": -2.65}, {"member": "the Al interstitial", "note": "In the perfect crystal its lowest form is Al on Ni and what that has displaced, which in r²SCAN+rVV10 is 0.23 eV under the lowest listed one with no antisite. For the Al interstitial, at the interface: in RPBE+D4, the point that the search took for its top along [001] lies under its lowest form or another point of that route, so no barrier is given, nor any value that this route might decide. For the Al interstitial, at the interface: in RPBE+D4, the program warns that its dispersion energy at its highest point along [001] may not compare with other structures'. For the Al interstitial, in the perfect crystal: its lowest form has an atom on another element's site, and might come apart.", "r²SCAN+rVV10": -4.8, "rev-vdW-DF2": -4.32, "RPBE+D4": -4.67}], "agreement": {"margin": 0.05, "all methods": {"on_each_member's_sign": {"agree": 5, "disagree": 0}, "on_each_pair's_order": {"agree": 10, "disagree": 0}}, "rev-vdW-DF2 against r²SCAN+rVV10": {"on_each_member's_sign": {"agree": 5, "disagree": 0}, "on_each_pair's_order": {"agree": 10, "disagree": 0}, "mean_difference": 0.314, "mean_absolute_difference_as_percent_of_the_mean_size": 12.4, "mean_absolute_difference_in_changes_between_members_as_percent_of_their_mean_size": 9.5}, "RPBE+D4 against r²SCAN+rVV10": {"on_each_member's_sign": {"agree": 5, "disagree": 0}, "on_each_pair's_order": {"agree": 10, "disagree": 0}, "mean_difference": 0.15, "mean_absolute_difference_as_percent_of_the_mean_size": 6.3, "mean_absolute_difference_in_changes_between_members_as_percent_of_their_mean_size": 8.1}}}, {"quantity": "migration barrier in the easiest direction less the perfect crystal's, in eV", "methods_and_checks": ["r²SCAN+rVV10 forms and saddles in the DFT code, from a learned potential's search, with the other methods as single points on those structures, scaled to their own lattices. They're at 0 K, with one defect in a small periodic cell. Each migration barrier counts from the lowest state in its own cell, so an interface that binds the mover can have a higher one than the crystal and still carry more. A migration barrier leaves out the cost of forming the defect. Antisites weren't sought beside a guest, while one of the host's own defects stands for any small group that was found with that atom less or more. Guests weren't tried inside the liner or cap. This sort missed its lab check, of activation energies along wires' interfaces. Differences between liners or caps were off by 0.39 eV, or 128% of their measured size. Real liners and caps are often amorphous, and ours are crystals."], "members": [{"member": "H as an interstitial", "r²SCAN+rVV10": -0.29, "rev-vdW-DF2": -0.27, "RPBE+D4": -0.28}, {"member": "C as an interstitial", "r²SCAN+rVV10": 1.37, "rev-vdW-DF2": 1.19, "RPBE+D4": 1.15}, {"member": "N as an interstitial", "r²SCAN+rVV10": 0.92, "rev-vdW-DF2": 0.83, "RPBE+D4": 0.82}, {"member": "O as an interstitial", "r²SCAN+rVV10": 0.9, "rev-vdW-DF2": 0.78, "RPBE+D4": 0.83}, {"member": "the Al interstitial", "note": "In the perfect crystal its lowest form is Al on Ni and what that has displaced, which in r²SCAN+rVV10 is 0.23 eV under the lowest listed one with no antisite. For the Al interstitial, at the interface: in RPBE+D4, the point that the search took for its top along [001] lies under its lowest form or another point of that route, so no barrier is given, nor any value that this route might decide. For the Al interstitial, at the interface: in RPBE+D4, the program warns that its dispersion energy at its highest point along [001] may not compare with other structures'. For the Al interstitial, in the perfect crystal: its lowest form has an atom on another element's site, and might come apart.", "r²SCAN+rVV10": 0.34, "rev-vdW-DF2": 0.38}], "agreement": {"margin": 0.05, "all methods": {"on_each_member's_sign": {"agree": 5, "disagree": 0}, "on_each_pair's_order": {"agree": 9, "disagree": 0, "too_close_to_tell": 1}}, "rev-vdW-DF2 against r²SCAN+rVV10": {"on_each_member's_sign": {"agree": 5, "disagree": 0}, "on_each_pair's_order": {"agree": 9, "disagree": 0, "too_close_to_tell": 1}, "mean_difference": -0.066, "mean_absolute_difference_as_percent_of_the_mean_size": 11.8, "mean_absolute_difference_in_changes_between_members_as_percent_of_their_mean_size": 14.9}, "RPBE+D4 against r²SCAN+rVV10": {"on_each_member's_sign": {"agree": 4, "disagree": 0}, "on_each_pair's_order": {"agree": 5, "disagree": 0, "too_close_to_tell": 1}, "mean_difference": -0.095, "mean_absolute_difference_as_percent_of_the_mean_size": 11.5, "mean_absolute_difference_in_changes_between_members_as_percent_of_their_mean_size": 14.4}}}, {"quantity": "activation energy of that mover's dilute flux in the easiest direction less the perfect crystal's, in eV (with the segregation energy counted)", "methods_and_checks": ["r²SCAN+rVV10 forms and saddles in the DFT code, from a learned potential's search, with the other methods as single points on those structures, scaled to their own lattices. They're at 0 K, with one defect in a small periodic cell. Each migration barrier counts from the lowest state in its own cell, so an interface that binds the mover can have a higher one than the crystal and still carry more. A migration barrier leaves out the cost of forming the defect. Antisites weren't sought beside a guest, while one of the host's own defects stands for any small group that was found with that atom less or more. Guests weren't tried inside the liner or cap. This sort missed its lab check, of activation energies along wires' interfaces. Differences between liners or caps were off by 0.39 eV, or 128% of their measured size. Real liners and caps are often amorphous, and ours are crystals."], "members": [{"member": "H as an interstitial", "r²SCAN+rVV10": -1.5, "rev-vdW-DF2": -1.35, "RPBE+D4": -1.33}, {"member": "C as an interstitial", "r²SCAN+rVV10": -0.8, "rev-vdW-DF2": -0.63, "RPBE+D4": -0.75}, {"member": "N as an interstitial", "r²SCAN+rVV10": -0.91, "rev-vdW-DF2": -0.71, "RPBE+D4": -0.8}, {"member": "O as an interstitial", "r²SCAN+rVV10": -1.73, "rev-vdW-DF2": -1.51, "RPBE+D4": -1.82}, {"member": "the Al interstitial", "note": "In the perfect crystal its lowest form is Al on Ni and what that has displaced, which in r²SCAN+rVV10 is 0.23 eV under the lowest listed one with no antisite. For the Al interstitial, at the interface: in RPBE+D4, the point that the search took for its top along [001] lies under its lowest form or another point of that route, so no barrier is given, nor any value that this route might decide. For the Al interstitial, at the interface: in RPBE+D4, the program warns that its dispersion energy at its highest point along [001] may not compare with other structures'. For the Al interstitial, in the perfect crystal: its lowest form has an atom on another element's site, and might come apart.", "r²SCAN+rVV10": -4.47, "rev-vdW-DF2": -3.94}], "agreement": {"margin": 0.05, "all methods": {"on_each_member's_sign": {"agree": 5, "disagree": 0}, "on_each_pair's_order": {"agree": 9, "disagree": 0, "too_close_to_tell": 1}}, "rev-vdW-DF2 against r²SCAN+rVV10": {"on_each_member's_sign": {"agree": 5, "disagree": 0}, "on_each_pair's_order": {"agree": 10, "disagree": 0}, "mean_difference": 0.254, "mean_absolute_difference_as_percent_of_the_mean_size": 13.5, "mean_absolute_difference_in_changes_between_members_as_percent_of_their_mean_size": 9.9}, "RPBE+D4 against r²SCAN+rVV10": {"on_each_member's_sign": {"agree": 4, "disagree": 0}, "on_each_pair's_order": {"agree": 5, "disagree": 0, "too_close_to_tell": 1}, "mean_difference": 0.06, "mean_absolute_difference_as_percent_of_the_mean_size": 8.5, "mean_absolute_difference_in_changes_between_members_as_percent_of_their_mean_size": 24.9}}}]}